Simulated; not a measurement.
{"material": "Fd-3m MgAl₂O₄(100) on P4/nmm SrTiN₂(001)", "family": "junctions of semiconductors and insulators", "design": {"substrate": "SrTiN2", "film": "MgAl2O4", "fit": 1}, "method": "One abrupt interface between two stoichiometric slabs in vacuum, at 0 K, with the film strained to the substrate. Indices are on the axes of each space group's standard setting. Each crystal was relaxed beforehand in r²SCAN+rVV10 in VASP. The learned potential PET-MAD ranked its faces and endings, and with D3 chose the arrangement, and but for magnetic metals and some other magnets set the film's thinning and inner displacements and each slab's far face, which DFT holds as they are. r²SCAN+rVV10 in our DFT code (PAW, 480 eV, dipole correction) relaxed up to 6 Å on each side of the interface, and the same atoms of each slab alone, for up to three pairs of endings. The values are those of the pair with the highest work of separation less the cost of its two cuts, which is the potential's less what the bare slabs gain in DFT. That pair's bare film is then compared, by its shape, with a table, made once beforehand, of the substrates that this library's calculations relaxed for the same cut of its face. Here the most like of them lies clearly above the lowest in a cell that tiles this one, of those with no more paired anions. So the film is also started from that lowest slab, strained to fit, and relaxed and run in the same way as the search's. It ends 0.76 J/m² lower, so the work of separation, the film's bare levels and the dipole are that film's. The field that carries the film's band edges to the interface in the joined cell is still fitted with the search's own film. Band edges are those of the unstrained bulk crystals in HSE06, plus any spin–orbit shift, lined up by the atoms' potentials in each slab's middle, and followed to the interface along any field there. The spin–orbit shifts of SrTiN₂ are from r²SCAN in VASP.", "check_against_measurements": {"summary": "The valence offsets were compared with published measurements on 103 pairs, whatever face was measured, and the conduction offsets on 40, many of them derived from measured gaps. They were 0.91 and 0.93 eV off (root mean square). Half of the valence offsets were within 0.38 eV, but 19 missed by over 1 eV, and the worst by 3.9 eV. Sorted afterwards, those with a face that is said to be made neutral by a partly filled plane, or with a warning of a field, did no better than predicting no change, and those with a gap of over 6 eV were about 1.2 eV off. The work and the dipole are unchecked. About a fifth of the library was added after this comparison: most of its magnets, ordered alloys and semimetals, every crystal of over 24 atoms, and those with Pr, Nd or a noble gas.", "properties": {"valence offset": {"bar": "missed, with a mean error in a change of 0.92 eV, against a bar of 0.35 and 1.76 for predicting no change", "least_change_taken_as_resolved": "0.95 eV"}, "conduction offset": {"bar": "missed, with a mean error in a change of 0.70 eV, against a bar of 0.35 and 1.42 for predicting no change", "least_change_taken_as_resolved": "0.95 eV"}}}, "known_limit": "Our DFT code often warns that a k-mesh, which is shifted off Γ, lacks the crystal's symmetry. For 107 bulk crystals with that warning, the HSE06 gaps were within 0.1 eV of VASP's. Its effect on the slabs is untested.", "warnings": ["Nothing tests how far the two crystals would react in time, or whether this interface could be grown. Other faces, endings or oxygen contents can give very different values."], "caution": "Some of these results are doubtful; see the notes after them.", "substrate": {"formula": "SrTiN2", "space_group": "P4/nmm", "lattice_lengths_A": [3.877, 3.877, 7.692], "face": "(001)", "cells_in_the_ending": 1, "outer_planes_before_relaxing": "SrN, Ti at 1.9 Å, N₂ at 2.6 Å", "on_the_relaxed_bare_face": "each element's outermost atom lies at a depth of 0.0 Å for Sr, 0.1 Å for N and 1.9 Å for Ti", "hse06_gap_eV": 1.92, "r2scan_rvv10_gap_without_spin_orbit_coupling_eV": 1.15, "spin_orbit_coupling_included": true, "bare_ionisation_energy_eV": 3.2, "bare_electron_affinity_eV": 1.28}, "film": {"formula": "MgAl2O4", "space_group": "Fd-3m", "lattice_lengths_A": [8.062, 8.062, 8.062], "face": "(100)", "cells_in_the_ending": 1, "outer_planes_before_relaxing": "AlO₂, Mg at 1.1 Å, Al₂O₄ at 2.1 Å (the cut goes through a plane of Al₂O₄, and leaves it partly filled, with AlO₂)", "on_the_relaxed_bare_face": "each element's outermost atom lies at a depth of 0.0 Å for O, 1.0 Å for Al and 1.2 Å for Mg", "note": "The lattice lengths are the unstrained crystal's, and the bare levels the strained film's.", "hse06_gap_eV": 7.27, "r2scan_rvv10_gap_without_spin_orbit_coupling_eV": 6.22, "spin_orbit_coupling_included": false, "bare_ionisation_energy_eV": 9.19, "bare_electron_affinity_eV": 1.92}, "fit": "1 cell of MgAl₂O₄(100) on 2 of SrTiN₂(001), with [01-1] along [110], in 30.1 Å² and 111 atoms; the film is strained by −3.8% and −3.8% in the plane and +4.1% along its normal", "values": {"valence_offset_eV": null, "conduction_offset_eV": null, "work_of_separation_J_per_m2": null, "shortest_distance_across_A": null, "interface_dipole_eV": null, "alignment": null}, "standard_errors": {}, "definitions": {"valence_offset_eV": "The film's valence edge less the substrate's.", "conduction_offset_eV": "The film's conduction edge less the substrate's.", "work_of_separation_J_per_m2": "The energy to part the interface into two relaxed slabs, with the film still strained.", "shortest_distance_across_A": "The shortest distance between an atom of the substrate and one of the film.", "interface_dipole_eV": "How far joining raises the film's levels against the substrate's, from where a common vacuum level puts them."}, "search": ["SrTiN₂ ends, before relaxing and in one cell of its face, in SrN, Ti at 1.9 Å, N₂ at 2.6 Å", "MgAl₂O₄ ends, before relaxing and in one cell of its face, in AlO₂, Mg at 1.1 Å, Al₂O₄ at 2.1 Å (the cut goes through a plane of Al₂O₄, and leaves it partly filled, with AlO₂)"], "other_endings": [], "bonding": null, "structure": {"cell_A": [[3.877, 3.877, 0.0], [-3.877, 3.877, 0.0], [0.0, 0.0, 56.0]], "symbols": "Sr N Ti N N Ti N Sr Sr N Ti N N Ti N Sr Sr N Ti N N Ti N Sr Sr N Ti N N Ti N Sr Sr N Ti N N Ti N Sr Sr N Ti N N Ti N Sr O Al O Mg O O Al Al O O Mg O O Al Al O O Mg O O Al Al O O Mg O O Al Al O O Mg O O Al Al O O Mg O O Al Al O O Mg O O Al Al O O Mg O O Al Al O O Mg O Al O", "substrate_atoms": 48, "positions_from_the_learned_potential_A": [[0.01, 1.94, 7.05], [-1.93, 3.88, 7.21], [-1.94, 3.88, 9.02], [3.87, 3.88, 9.68], [1.93, 1.94, 9.68], [-0.0, 1.94, 10.34], [0.0, 1.94, 12.17], [-1.94, 3.88, 12.27], [0.0, 1.94, 14.76], [-1.94, 3.88, 14.87], [-1.94, 3.88, 16.7], [0.0, 0.0, 17.36], [1.94, 1.94, 17.36], [0.0, 1.94, 18.03], [0.0, 1.94, 19.86], [-1.94, 3.88, 19.96], [0.0, 1.94, 22.45], [-1.94, 3.88, 22.56], [-1.94, 3.87, 24.39], [-0.0, 7.73, 25.1], [-1.91, 5.82, 24.94], [0.05, 1.97, 25.7], [0.16, 2.03, 27.45], [-1.97, 3.76, 27.69], [0.01, 5.82, 7.05], [1.94, 3.88, 7.21], [1.94, 3.88, 9.02], [-0.0, 3.88, 9.68], [1.93, 5.82, 9.68], [-0.0, 5.82, 10.34], [-0.0, 5.82, 12.17], [1.94, 3.88, 12.27], [-0.0, 5.82, 14.76], [1.94, 3.88, 14.87], [1.94, 3.88, 16.7], [0.0, 3.88, 17.36], [-1.94, 1.94, 17.36], [-0.0, 5.82, 18.03], [-0.0, 5.82, 19.86], [1.94, 3.88, 19.96], [-0.0, 5.82, 22.45], [1.94, 3.88, 22.56], [1.95, 3.89, 24.39], [-0.0, 3.91, 25.0], [1.92, 5.82, 25.15], [-0.03, 5.8, 25.73], [-0.14, 5.81, 27.61], [2.06, 3.91, 27.66], [-1.7, 3.8, 48.95], [-2.1, 5.24, 48.28], [1.18, 2.95, 48.34], [-0.78, 2.75, 47.69], [-0.09, 7.28, 46.65], [-1.7, 5.43, 46.53], [1.95, 3.51, 46.61], [0.12, 5.53, 46.23], [0.13, 3.64, 46.17], [1.94, 5.4, 46.5], [-2.87, 4.38, 45.4], [0.26, 5.44, 44.42], [2.0, 3.63, 44.5], [2.11, 5.45, 44.29], [0.15, 3.52, 44.31], [0.08, 1.65, 44.16], [-1.72, 3.44, 44.15], [-0.87, 6.46, 43.26], [0.07, 3.44, 42.37], [2.16, 5.53, 42.37], [-1.79, 3.52, 42.22], [0.15, 1.58, 42.22], [0.23, 7.47, 42.06], [-1.87, 5.38, 42.06], [1.12, 4.48, 41.17], [0.22, 1.5, 40.28], [-1.86, 3.6, 40.28], [-1.79, 5.46, 40.12], [0.15, 7.39, 40.12], [0.08, 5.53, 39.96], [2.16, 3.44, 39.96], [-0.82, 2.55, 39.07], [0.07, 7.32, 38.18], [-1.71, 5.53, 38.18], [2.09, 3.52, 38.02], [0.15, 5.45, 38.02], [0.23, 3.59, 37.86], [2.01, 5.38, 37.86], [-2.76, 4.48, 36.97], [0.22, 5.38, 36.08], [2.02, 3.6, 36.08], [2.09, 5.46, 35.92], [0.15, 3.52, 35.92], [0.08, 1.66, 35.76], [-1.71, 3.44, 35.76], [-0.86, 6.38, 34.89], [0.08, 3.45, 33.96], [2.16, 5.51, 33.98], [-1.79, 3.51, 33.85], [0.15, 1.6, 33.85], [0.18, 7.49, 33.75], [-1.89, 5.36, 33.64], [1.16, 4.45, 32.67], [0.21, 1.41, 31.71], [-1.92, 3.49, 32.01], [-1.78, 5.32, 31.6], [0.06, 7.34, 31.94], [0.12, 5.59, 31.47], [2.18, 3.29, 31.51], [-0.95, 2.57, 30.6], [-1.36, 4.53, 29.85], [0.1, 5.43, 29.49], [1.81, 5.51, 29.41]], "relaxed_positions_A": [[0.01, 1.94, 7.05], [-1.93, 3.88, 7.21], [-1.94, 3.88, 9.02], [3.87, 3.88, 9.68], [1.93, 1.94, 9.68], [-0.0, 1.94, 10.34], [0.0, 1.94, 12.17], [-1.94, 3.88, 12.27], [0.0, 1.94, 14.76], [-1.94, 3.88, 14.87], [-1.94, 3.88, 16.7], [0.0, 0.0, 17.36], [1.94, 1.94, 17.36], [0.0, 1.94, 18.03], [0.0, 1.94, 19.86], [-1.94, 3.88, 19.96], [0.0, 1.94, 22.45], [-1.94, 3.88, 22.56], [-1.94, 3.88, 24.39], [-0.01, 7.74, 25.09], [-1.92, 5.82, 24.96], [0.03, 1.97, 25.7], [0.14, 2.03, 27.46], [-1.99, 3.78, 27.67], [0.01, 5.82, 7.05], [1.94, 3.88, 7.21], [1.94, 3.88, 9.02], [-0.0, 3.88, 9.68], [1.93, 5.82, 9.68], [-0.0, 5.82, 10.34], [0.0, 5.82, 12.17], [1.94, 3.88, 12.27], [0.0, 5.82, 14.76], [1.94, 3.88, 14.87], [1.94, 3.88, 16.7], [0.0, 3.88, 17.36], [-1.94, 1.94, 17.36], [0.0, 5.82, 18.03], [0.0, 5.82, 19.86], [1.94, 3.88, 19.96], [0.0, 5.82, 22.45], [1.94, 3.88, 22.56], [1.94, 3.89, 24.38], [-0.0, 3.91, 25.02], [1.92, 5.82, 25.12], [-0.03, 5.81, 25.73], [-0.15, 5.83, 27.61], [2.04, 3.92, 27.62], [-1.67, 3.76, 48.97], [-2.07, 5.2, 48.3], [1.2, 2.91, 48.35], [-0.76, 2.71, 47.71], [-0.06, 7.23, 46.66], [-1.67, 5.39, 46.55], [1.98, 3.47, 46.63], [0.14, 5.49, 46.25], [0.16, 3.6, 46.19], [1.97, 5.36, 46.51], [-2.84, 4.34, 45.41], [0.29, 5.39, 44.43], [2.03, 3.59, 44.52], [2.14, 5.41, 44.31], [0.18, 3.48, 44.33], [0.1, 1.61, 44.18], [-1.69, 3.4, 44.17], [-0.84, 6.42, 43.28], [0.1, 3.4, 42.39], [2.19, 5.49, 42.39], [-1.76, 3.47, 42.23], [0.18, 1.54, 42.23], [0.25, 7.43, 42.07], [-1.84, 5.34, 42.07], [1.14, 4.44, 41.18], [0.25, 1.46, 40.29], [-1.83, 3.55, 40.29], [-1.76, 5.41, 40.13], [0.18, 7.35, 40.13], [0.1, 5.49, 39.98], [2.19, 3.4, 39.97], [-0.79, 2.51, 39.09], [0.1, 7.28, 38.19], [-1.69, 5.49, 38.19], [2.11, 3.47, 38.04], [0.18, 5.41, 38.04], [0.25, 3.55, 37.88], [2.04, 5.34, 37.88], [-2.73, 4.44, 36.99], [0.25, 5.34, 36.1], [2.04, 3.55, 36.1], [2.12, 5.41, 35.94], [0.18, 3.48, 35.94], [0.1, 1.62, 35.78], [-1.69, 3.4, 35.78], [-0.84, 6.34, 34.9], [0.11, 3.41, 33.97], [2.18, 5.47, 33.99], [-1.77, 3.46, 33.85], [0.18, 1.56, 33.84], [0.2, 7.45, 33.75], [-1.87, 5.32, 33.65], [1.19, 4.41, 32.67], [0.23, 1.37, 31.73], [-1.89, 3.44, 32.01], [-1.76, 5.28, 31.6], [0.08, 7.3, 31.94], [0.13, 5.54, 31.48], [2.2, 3.24, 31.5], [-0.93, 2.53, 30.58], [-1.35, 4.51, 29.84], [0.1, 5.43, 29.48], [1.8, 5.48, 29.4]], "largest_force_eV_per_A": 0.051}, "notes_on_the_results": {"warnings": ["MgAl₂O₄'s bare levels, and so the dipole, are those of its partly filled plane, and may be far from a real surface's. So may the line-up, where the crystals hardly bond.", "Alone, the slab of MgAl₂O₄ has rearranged, moving an atom of O by 2.7 Å. Its bare levels are that slab's, and the work is measured against it.", "The joined cell is the search's own, and wasn't started again from the lower bare film, so it may not be the lowest. A lower one would have a higher work, and could have another line-up and dipole.", "The comparison with measurements had each search's own bare slabs and joined cell, so it doesn't test a work that is found this way."], "why_null": "Values of valence_offset_eV, conduction_offset_eV, work_of_separation_J_per_m2, shortest_distance_across_A, interface_dipole_eV, alignment and bonding that aren't known to be sound are left out."}, "run_times": ["structure search with the learned potential PET-MAD and D3 (111 atoms): 285 s on 16 vCPUs (AMD EPYC).", "r²SCAN+rVV10 potentials and edges of a bulk crystal in our DFT code, 2 runs (8 to 14 atoms): 4 to 14 s each on 16 vCPUs (AMD EPYC).", "HSE06 band edges of a bulk crystal in our DFT code, 2 runs (8 to 14 atoms): 4 to 11 s each on 16 vCPUs (AMD EPYC, Intel Xeon).", "r²SCAN+rVV10 relaxation of a slab in our DFT code, 3 runs (48 to 111 atoms): 44 to 1,612 s each on 16 vCPUs (AMD EPYC, Intel Xeon).", "r²SCAN+rVV10 single point of a slab in our DFT code, 3 runs (48 to 111 atoms): 23 to 72 s each on 16 vCPUs (AMD EPYC, Intel Xeon).", "r²SCAN+rVV10 relaxation of the film that starts from the table's slab in our DFT code (63 atoms): 121 s on 16 vCPUs (Intel Xeon).", "r²SCAN+rVV10 single point of the film that starts from the table's slab in our DFT code (63 atoms): 30 s on 16 vCPUs (Intel Xeon).", "HSE06 band edges of SrTiN₂, at listed points and over the zone, in our DFT code (8 atoms): 11 s on 16 vCPUs (AMD EPYC).", "HSE06 band edges of MgAl₂O₄, at listed points and over the zone, in our DFT code (14 atoms): 17 s on 16 vCPUs (AMD EPYC)."]}